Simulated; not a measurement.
{"formula": "Pd2InSi", "space_group": "P2_1/c", "property": "Bader charges", "method": {"name": "r²SCAN, with Bader's analysis of the density", "program": "our DFT code", "known_error": "In our tests on over 100 crystals, our DFT code's and VASP's mean charges of an element differed by 0.01 e in the median, and by about 0.3 e at most, in perchlorates, where our DFT code's match a calculation with all the electrons."}, "notes": ["A Bader charge is not an oxidation state: in a salt it's usually smaller, and in an alloy it also counts how the atoms share the space.", "Our own script averages the atoms' charges, and gives any maximum of the density on a bond between two like atoms of a non-metal or metalloid to those atoms.", "Electrons between the atoms, as in an electride, count as an atom's unless the density has a maximum there."], "structure": {"cell": {"a": 7.246, "b": 6.442, "c": 5.746, "beta": 89.78}, "sites": [["Pd", "4e", 0.0915, 0.1967, 0.4931], ["Pd", "4e", 0.3113, 0.7038, 0.0155], ["In", "4e", 0.391, 0.1052, 0.2053], ["Si", "4e", 0.1135, 0.5491, 0.3184]], "relaxed_in": "r²SCAN", "starting_structure": "a guess, made by putting other elements into another crystal's structure, and relaxing or resizing it with learned potentials"}, "values": {"mean_charges_e": {"Pd": -0.65, "In": 0.62, "Si": 0.68}, "mean_basin_volumes_Å3": {"Pd": 18.1, "In": 18.2, "Si": 12.5}}, "ground_state": {"method": "r²SCAN", "program": "our DFT code", "energy_above_hull_meV_per_atom": 0, "magnetic_order": "none"}, "run_times": {"this_property": ["Our DFT code, r²SCAN single point with Bader charges (16 atoms, 336 k-points): 27 s on 16 vCPUs (AMD EPYC)."]}}